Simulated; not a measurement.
{"material": "P6₃mc AlN(11-20) on R-3m KDyS₂(10-14)", "family": "junctions of semiconductors and insulators", "design": {"substrate": "KDyS2", "film": "AlN", "fit": 1}, "method": "One abrupt interface between two stoichiometric slabs in vacuum, at 0 K, with the film strained to the substrate. Indices are on the axes of each space group's standard setting. Each crystal was relaxed beforehand in r²SCAN+rVV10 in VASP. The learned potential PET-MAD ranked its faces and endings, and with D3 chose the arrangement, and but for magnetic metals and some other magnets set the film's thinning and inner displacements and each slab's far face, which DFT holds as they are. r²SCAN+rVV10 in our DFT code (PAW, 480 eV, dipole correction) relaxed up to 6 Å on each side of the interface, and the same atoms of each slab alone, for up to three pairs of endings. The values are those of the pair with the highest work of separation less the cost of its two cuts, which is the potential's less what the bare slabs gain in DFT. Band edges are those of the unstrained bulk crystals in HSE06, plus any spin–orbit shift from r²SCAN in VASP, lined up by the atoms' potentials in each slab's middle, and followed to the interface along any field there.", "check_against_measurements": {"summary": "The valence offsets were compared with published measurements on 103 pairs, whatever face was measured, and the conduction offsets on 40, many of them derived from measured gaps. They were 0.91 and 0.93 eV off (root mean square). Half of the valence offsets were within 0.38 eV, but 19 missed by over 1 eV, and the worst by 3.9 eV. Sorted afterwards, those with a face that is said to be made neutral by a partly filled plane, or with a warning of a field, did no better than predicting no change, and those with a gap of over 6 eV were about 1.2 eV off. The work and the dipole are unchecked. About a fifth of the library was added after this comparison: most of its magnets, ordered alloys and semimetals, every crystal of over 24 atoms, and those with Pr, Nd or a noble gas.", "properties": {"valence offset": {"bar": "missed, with a mean error in a change of 0.92 eV, against a bar of 0.35 and 1.76 for predicting no change", "least_change_taken_as_resolved": "0.95 eV"}, "conduction offset": {"bar": "missed, with a mean error in a change of 0.70 eV, against a bar of 0.35 and 1.42 for predicting no change", "least_change_taken_as_resolved": "0.95 eV"}}}, "known_limit": "Where our DFT code holds a lanthanide's 4f shell in the core, it uses pslibrary's PAW files with an added f projector. That projector was set by agreement with VASP, so a repeat in VASP isn't wholly independent.", "warnings": ["The 4f electrons of Dy are held in the core, as for a trivalent atom, by pslibrary's PAW files with an added f projector that was set by agreement with VASP.", "Nothing tests how far the two crystals would react in time, or whether this interface could be grown. Other faces, endings or oxygen contents can give very different values."], "substrate": {"formula": "KDyS2", "space_group": "R-3m", "lattice_lengths_A": [4.018, 4.018, 21.822], "face": "(10-14)", "cells_in_the_ending": 1, "outer_planes_before_relaxing": "KDyS, S at 0.4 Å, KDyS at 3.1 Å", "on_the_relaxed_bare_face": "each element's outermost atom lies at a depth of 0.0 Å for K, 0.0 Å for S and 0.4 Å for Dy", "hse06_gap_eV": 3.16, "r2scan_rvv10_gap_without_spin_orbit_coupling_eV": 2.63, "spin_orbit_coupling_included": true, "bare_ionisation_energy_eV": 5.37, "bare_electron_affinity_eV": 2.21}, "film": {"formula": "AlN", "space_group": "P6_3mc", "lattice_lengths_A": [3.102, 3.102, 4.972], "face": "(11-20)", "cells_in_the_ending": 1, "outer_planes_before_relaxing": "Al₂N₂, Al₂N₂ at 1.6 Å", "on_the_relaxed_bare_face": "each element's outermost atom lies at a depth of 0.0 Å for N and 0.2 Å for Al", "note": "The lattice lengths are the unstrained crystal's, and the bare levels the strained film's.", "hse06_gap_eV": 5.64, "r2scan_rvv10_gap_without_spin_orbit_coupling_eV": 4.88, "spin_orbit_coupling_included": false, "bare_ionisation_energy_eV": 6.76, "bare_electron_affinity_eV": 1.12}, "fit": "4 cells of AlN(11-20) on 3 of KDyS₂(10-14), with [0001] along [3-2-1-1], in 104.0 Å² and 276 atoms; the film is strained by +2.1% and −4.6% in the plane and +0.9% along its normal", "values": {"valence_offset_eV": -0.56, "conduction_offset_eV": 1.92, "work_of_separation_J_per_m2": 0.87, "shortest_distance_across_A": 2.33, "interface_dipole_eV": 0.83, "alignment": "straddling (type I), with the lower conduction edge in KDyS₂ and the higher valence edge in KDyS₂"}, "standard_errors": {}, "definitions": {"valence_offset_eV": "The film's valence edge less the substrate's.", "conduction_offset_eV": "The film's conduction edge less the substrate's.", "work_of_separation_J_per_m2": "The energy to part the interface into two relaxed slabs, with the film still strained.", "shortest_distance_across_A": "The shortest distance between an atom of the substrate and one of the film.", "interface_dipole_eV": "How far joining raises the film's levels against the substrate's, from where a common vacuum level puts them."}, "search": ["the learned potential PET-MAD, with D3's dispersion, relaxed 32 placings, and has a work of separation of 0.91 J/m² for this one", "KDyS₂ ends, before relaxing and in one cell of its face, in KDyS, S at 0.4 Å, KDyS at 3.1 Å", "AlN ends, before relaxing and in one cell of its face, in Al₂N₂, Al₂N₂ at 1.6 Å", "the potential has no spin, and was given Y in place of Dy"], "other_endings": [], "bonding": "shortest distance across 2.33 Å (N–Dy, the film's atom first); contacts within 1.17 times their covalent radii and 0.7 Å of both atoms' shortest: N–Dy 2.9 per nm² at 2.33–2.52 Å, Al–S 3.8 per nm² at 2.38–2.57 Å, Al–K 2.9 per nm² at 3.00–3.29 Å, Al–Dy 1.0 per nm² at 3.08 Å, N–K 3.8 per nm² at 3.11–3.16 Å", "structure": {"cell_A": [[4.018, 8.628, 0.0], [-8.037, 8.628, 0.0], [0.0, 0.0, 51.2]], "symbols": "S K Dy S S K Dy S S K Dy S S K Dy S S K Dy S S K Dy S S K Dy S S K Dy S S K Dy S S K Dy S S K Dy S S K Dy S S K Dy S S K Dy S S K Dy S S K Dy S S K Dy S S K Dy S S K Dy S S K Dy S S K Dy S Al Al N N Al Al N N Al Al N N Al Al N N Al Al N N Al Al N N Al Al N N Al Al N N Al Al N N Al Al N N Al Al N N Al Al N N Al Al N N Al Al N N Al Al N N Al Al N N Al Al N N Al Al N N Al Al N N Al Al N N Al Al N N Al Al N N Al Al N N Al Al N N Al Al N N Al Al N N Al Al N N Al Al N N Al Al N N Al Al N N Al Al N N Al Al N N Al Al N N Al Al N N Al Al N N Al Al N N Al Al N N Al Al N N Al Al N N Al Al N N Al Al N N Al Al N N Al Al N N Al Al N N Al Al N N Al Al N N Al Al N N Al Al N N", "substrate_atoms": 84, "positions_from_the_learned_potential_A": [[-6.02, 8.45, 6.9], [-4.01, 14.6, 6.9], [-4.02, 10.19, 7.28], [-2.01, 12.11, 7.25], [-4.02, 10.31, 9.93], [-6.03, 7.85, 10.0], [-2.01, 12.23, 10.0], [-4.02, 14.08, 10.18], [-2.01, 12.21, 12.77], [-4.02, 9.77, 12.96], [-4.02, 14.08, 12.96], [-6.03, 7.33, 13.14], [-4.02, 14.08, 15.71], [-2.01, 11.64, 15.89], [-6.03, 7.33, 15.89], [-4.02, 9.2, 16.07], [-6.03, 7.33, 18.64], [-4.02, 13.51, 18.82], [-4.02, 9.2, 18.82], [-2.01, 11.07, 19.0], [-3.99, 9.19, 21.58], [-6.03, 6.79, 21.82], [-1.99, 11.07, 21.76], [-4.01, 12.92, 21.91], [-1.89, 11.17, 24.71], [-4.03, 8.76, 24.94], [-4.06, 12.81, 24.68], [-2.31, 14.84, 24.99], [2.01, 8.45, 6.9], [0.01, 5.97, 6.9], [-0.0, 1.56, 7.28], [-6.03, 12.11, 7.25], [0.0, 1.69, 9.93], [2.01, 7.85, 10.0], [-6.03, 12.23, 10.0], [-0.0, 5.45, 10.18], [-6.03, 12.21, 12.77], [0.0, 1.14, 12.96], [0.0, 5.46, 12.96], [2.01, 7.33, 13.14], [0.0, 5.45, 15.71], [-6.03, 11.64, 15.89], [2.01, 7.33, 15.89], [0.0, 0.57, 16.07], [2.01, 7.33, 18.64], [0.0, 4.88, 18.82], [0.0, 0.57, 18.82], [-6.03, 11.07, 19.0], [-0.04, 0.56, 21.57], [1.97, 6.69, 21.8], [-6.02, 11.04, 21.74], [0.03, 4.28, 22.03], [-5.96, 10.87, 24.44], [3.85, 8.55, 24.54], [0.02, 4.05, 24.9], [1.82, 5.89, 24.96], [-2.01, 8.45, 6.9], [-4.01, 5.97, 6.9], [-0.0, 10.19, 7.28], [-2.01, 3.48, 7.25], [0.0, 10.31, 9.93], [-2.01, 7.85, 10.0], [-2.01, 3.6, 10.0], [-4.02, 5.45, 10.18], [-2.01, 3.58, 12.77], [0.0, 9.77, 12.96], [-4.02, 5.46, 12.96], [-2.01, 7.33, 13.14], [-4.02, 5.45, 15.71], [-2.01, 3.01, 15.89], [-2.01, 7.33, 15.89], [-0.0, 9.2, 16.07], [-2.01, 7.33, 18.64], [-4.02, 4.88, 18.82], [-0.0, 9.2, 18.82], [-2.01, 2.44, 19.0], [0.02, 9.2, 21.59], [-2.0, 6.74, 21.68], [-2.02, 2.52, 21.77], [-0.06, 12.97, 21.88], [-2.12, 2.58, 24.51], [-0.0, 8.63, 24.6], [-4.11, 4.6, 24.69], [-2.32, 6.47, 24.6], [1.56, 9.82, 44.13], [-3.09, 9.21, 44.13], [0.65, 8.29, 44.3], [-3.69, 7.54, 44.3], [-1.05, 11.02, 42.78], [-0.4, 8.16, 42.79], [-1.86, 9.33, 42.75], [-1.19, 6.46, 42.74], [1.45, 9.94, 41.16], [-2.91, 9.23, 41.16], [0.64, 8.25, 41.18], [-3.7, 7.52, 41.19], [-1.06, 11.02, 39.62], [-0.4, 8.15, 39.62], [-1.86, 9.32, 39.62], [-1.2, 6.45, 39.62], [1.45, 9.94, 38.06], [-2.91, 9.22, 38.06], [0.65, 8.24, 38.06], [-3.71, 7.53, 38.06], [-1.07, 11.02, 36.49], [-0.4, 8.15, 36.49], [-1.86, 9.32, 36.49], [-1.2, 6.45, 36.49], [1.45, 9.94, 34.92], [-2.91, 9.22, 34.92], [0.65, 8.24, 34.92], [-3.71, 7.53, 34.92], [-1.07, 11.02, 33.36], [-0.4, 8.15, 33.36], [-1.86, 9.32, 33.36], [-1.2, 6.45, 33.36], [1.44, 9.94, 31.82], [-2.92, 9.23, 31.79], [0.66, 8.24, 31.83], [-3.71, 7.52, 31.77], [-1.1, 11.03, 30.19], [-0.44, 8.14, 30.33], [-1.91, 9.32, 30.19], [-1.22, 6.44, 30.27], [1.41, 9.91, 28.75], [-2.97, 9.19, 28.58], [0.69, 8.22, 28.84], [-3.69, 7.45, 28.51], [-1.12, 10.8, 27.1], [-0.54, 8.06, 27.52], [-1.88, 9.16, 27.1], [-0.98, 6.37, 27.2], [-0.45, 5.5, 44.13], [-1.08, 13.52, 44.13], [-1.36, 3.98, 44.3], [-1.68, 11.85, 44.3], [-3.06, 6.71, 42.78], [-2.41, 3.85, 42.79], [-3.87, 5.02, 42.75], [0.82, 10.78, 42.74], [-0.56, 5.63, 41.16], [-0.9, 13.54, 41.16], [-1.37, 3.93, 41.18], [-1.69, 11.84, 41.19], [-3.07, 6.71, 39.62], [-2.41, 3.83, 39.62], [-3.87, 5.01, 39.62], [0.81, 10.77, 39.62], [-0.56, 5.63, 38.06], [-0.9, 13.54, 38.06], [-1.36, 3.93, 38.06], [-1.7, 11.84, 38.06], [-3.07, 6.71, 36.49], [-2.41, 3.83, 36.49], [-3.87, 5.01, 36.49], [0.81, 10.76, 36.49], [-0.56, 5.63, 34.92], [-0.9, 13.54, 34.92], [-1.36, 3.93, 34.92], [-1.7, 11.84, 34.92], [-3.07, 6.71, 33.36], [-2.41, 3.83, 33.36], [-3.87, 5.01, 33.36], [0.81, 10.76, 33.36], [-0.56, 5.62, 31.82], [-0.9, 13.54, 31.78], [-1.36, 3.93, 31.81], [-1.71, 11.83, 31.78], [-3.09, 6.7, 30.18], [-2.45, 3.83, 30.29], [-3.91, 5.0, 30.18], [0.77, 10.77, 30.29], [-0.52, 5.58, 28.75], [-0.88, 13.54, 28.55], [-1.41, 3.92, 28.72], [-1.73, 11.84, 28.55], [-2.78, 6.52, 27.02], [-2.6, 3.6, 27.36], [-3.78, 4.93, 27.0], [0.69, 10.61, 27.23], [-5.47, 7.66, 44.13], [1.94, 7.05, 44.13], [-2.36, 14.76, 44.3], [1.33, 5.38, 44.3], [-0.05, 0.23, 42.78], [-3.41, 14.63, 42.79], [3.16, 7.17, 42.75], [-4.21, 12.93, 42.74], [-5.58, 7.79, 41.16], [2.11, 7.07, 41.16], [-2.37, 14.72, 41.18], [1.32, 5.36, 41.19], [-0.06, 0.24, 39.62], [-3.41, 14.62, 39.62], [3.16, 7.17, 39.62], [-4.21, 12.92, 39.62], [-5.59, 7.78, 38.06], [2.11, 7.07, 38.06], [-2.37, 14.72, 38.06], [1.31, 5.37, 38.06], [-0.06, 0.24, 36.49], [-3.41, 14.62, 36.49], [3.16, 7.17, 36.49], [-4.21, 12.92, 36.49], [-5.59, 7.78, 34.92], [2.11, 7.07, 34.92], [-2.37, 14.72, 34.92], [1.31, 5.37, 34.92], [-0.06, 0.24, 33.36], [-3.41, 14.62, 33.36], [3.16, 7.17, 33.36], [-4.21, 12.92, 33.36], [-5.58, 7.78, 31.79], [2.12, 7.06, 31.82], [-2.36, 14.71, 31.79], [1.32, 5.37, 31.8], [-0.03, 0.26, 30.31], [-3.37, 14.63, 30.2], [3.21, 7.19, 30.3], [-4.18, 12.92, 30.18], [-5.55, 7.82, 28.55], [2.15, 7.08, 28.77], [-2.32, 14.73, 28.59], [1.35, 5.41, 28.77], [0.03, 0.1, 27.52], [-3.42, 14.66, 27.08], [3.21, 7.2, 27.27], [-4.24, 12.95, 27.0], [-3.47, 11.97, 44.13], [-0.07, 2.74, 44.13], [-4.37, 10.45, 44.3], [-0.67, 1.07, 44.3], [1.96, 4.55, 42.78], [-5.42, 10.32, 42.79], [1.15, 2.86, 42.75], [-6.22, 8.62, 42.74], [-3.57, 12.1, 41.16], [0.1, 2.76, 41.16], [-4.38, 10.41, 41.18], [-0.69, 1.05, 41.19], [1.95, 4.55, 39.62], [-5.42, 10.31, 39.62], [1.15, 2.85, 39.62], [-6.22, 8.61, 39.62], [-3.58, 12.1, 38.06], [0.1, 2.75, 38.06], [-4.37, 10.4, 38.06], [-0.7, 1.06, 38.06], [1.95, 4.55, 36.49], [-5.42, 10.3, 36.49], [1.15, 2.85, 36.49], [-6.22, 8.61, 36.49], [-3.58, 12.1, 34.92], [0.1, 2.75, 34.92], [-4.37, 10.4, 34.92], [-0.7, 1.06, 34.92], [1.95, 4.55, 33.36], [-5.42, 10.3, 33.36], [1.15, 2.85, 33.36], [-6.22, 8.61, 33.36], [-3.57, 12.11, 31.78], [0.11, 2.77, 31.8], [-4.39, 10.41, 31.77], [-0.7, 1.08, 31.82], [1.99, 4.54, 30.27], [-5.41, 10.31, 30.19], [1.16, 2.86, 30.22], [-6.19, 8.59, 30.2], [-3.59, 12.12, 28.56], [0.08, 2.83, 28.67], [-4.43, 10.44, 28.54], [-0.72, 1.14, 28.78], [2.0, 4.81, 27.15], [-5.74, 10.52, 27.11], [0.98, 3.2, 27.05], [-6.28, 8.8, 27.11]], "relaxed_positions_A": [[-6.02, 8.45, 6.9], [-4.01, 14.6, 6.9], [-4.02, 10.19, 7.28], [-2.01, 12.11, 7.25], [-4.02, 10.31, 9.93], [-6.03, 7.85, 10.0], [-2.01, 12.23, 10.0], [-4.02, 14.08, 10.18], [-2.01, 12.21, 12.77], [-4.02, 9.77, 12.96], [-4.02, 14.08, 12.96], [-6.03, 7.33, 13.14], [-4.02, 14.08, 15.71], [-2.01, 11.64, 15.89], [-6.03, 7.33, 15.89], [-4.02, 9.2, 16.07], [-6.03, 7.33, 18.64], [-4.02, 13.51, 18.82], [-4.02, 9.2, 18.82], [-2.01, 11.07, 19.0], [-3.99, 9.2, 21.57], [-6.02, 6.8, 21.81], [-1.99, 11.07, 21.74], [-4.01, 12.92, 21.91], [-1.9, 11.18, 24.69], [-4.04, 8.77, 24.9], [-4.06, 12.82, 24.67], [-2.32, 14.85, 24.99], [2.01, 8.45, 6.9], [0.01, 5.97, 6.9], [0.0, 1.56, 7.28], [-6.03, 12.11, 7.25], [0.0, 1.69, 9.93], [2.01, 7.85, 10.0], [-6.03, 12.23, 10.0], [-0.0, 5.45, 10.18], [-6.03, 12.21, 12.77], [0.0, 1.14, 12.96], [0.0, 5.46, 12.96], [2.01, 7.33, 13.14], [0.0, 5.45, 15.71], [-6.03, 11.64, 15.89], [2.01, 7.33, 15.89], [0.0, 0.57, 16.07], [2.01, 7.33, 18.64], [0.0, 4.88, 18.82], [0.0, 0.57, 18.82], [-6.03, 11.07, 19.0], [-0.04, 0.57, 21.56], [1.98, 6.7, 21.8], [-6.02, 11.05, 21.72], [0.03, 4.27, 22.03], [-5.96, 10.9, 24.43], [3.83, 8.57, 24.53], [0.03, 4.09, 24.89], [1.83, 5.92, 24.95], [-2.01, 8.45, 6.9], [-4.01, 5.97, 6.9], [0.0, 10.19, 7.28], [-2.01, 3.48, 7.25], [0.0, 10.31, 9.93], [-2.01, 7.85, 10.0], [-2.01, 3.6, 10.0], [-4.02, 5.45, 10.18], [-2.01, 3.58, 12.77], [0.0, 9.77, 12.96], [-4.02, 5.46, 12.96], [-2.01, 7.33, 13.14], [-4.02, 5.45, 15.71], [-2.01, 3.01, 15.89], [-2.01, 7.33, 15.89], [0.0, 9.2, 16.07], [-2.01, 7.33, 18.64], [-4.02, 4.88, 18.82], [0.0, 9.2, 18.82], [-2.01, 2.44, 19.0], [0.02, 9.21, 21.58], [-2.0, 6.74, 21.67], [-2.02, 2.52, 21.77], [-0.05, 12.97, 21.87], [-2.12, 2.63, 24.54], [-0.02, 8.67, 24.59], [-4.13, 4.62, 24.68], [-2.33, 6.48, 24.58], [1.55, 9.81, 44.13], [-3.09, 9.2, 44.13], [0.65, 8.28, 44.31], [-3.69, 7.53, 44.31], [-1.06, 11.01, 42.79], [-0.41, 8.15, 42.79], [-1.87, 9.32, 42.75], [-1.2, 6.46, 42.75], [1.45, 9.94, 41.17], [-2.92, 9.22, 41.17], [0.64, 8.24, 41.19], [-3.71, 7.51, 41.19], [-1.07, 11.01, 39.62], [-0.4, 8.14, 39.62], [-1.87, 9.32, 39.62], [-1.2, 6.44, 39.62], [1.44, 9.93, 38.06], [-2.91, 9.22, 38.06], [0.64, 8.24, 38.06], [-3.71, 7.52, 38.06], [-1.07, 11.01, 36.5], [-0.4, 8.14, 36.49], [-1.87, 9.31, 36.49], [-1.2, 6.44, 36.5], [1.44, 9.93, 34.93], [-2.91, 9.22, 34.93], [0.64, 8.24, 34.93], [-3.71, 7.52, 34.93], [-1.07, 11.01, 33.36], [-0.4, 8.14, 33.36], [-1.87, 9.31, 33.36], [-1.2, 6.44, 33.36], [1.44, 9.93, 31.82], [-2.93, 9.22, 31.79], [0.65, 8.23, 31.83], [-3.71, 7.51, 31.77], [-1.11, 11.02, 30.19], [-0.44, 8.13, 30.33], [-1.92, 9.31, 30.19], [-1.22, 6.43, 30.27], [1.41, 9.9, 28.75], [-2.98, 9.18, 28.57], [0.68, 8.21, 28.84], [-3.69, 7.44, 28.51], [-1.11, 10.8, 27.1], [-0.53, 8.05, 27.5], [-1.88, 9.16, 27.1], [-0.98, 6.35, 27.19], [-0.46, 5.49, 44.13], [-1.08, 13.51, 44.13], [-1.36, 3.97, 44.31], [-1.68, 11.85, 44.31], [-3.07, 6.7, 42.79], [-2.41, 3.84, 42.79], [-3.88, 5.01, 42.75], [0.81, 10.77, 42.75], [-0.56, 5.62, 41.17], [-0.91, 13.53, 41.17], [-1.37, 3.93, 41.19], [-1.7, 11.83, 41.19], [-3.08, 6.7, 39.62], [-2.41, 3.83, 39.62], [-3.87, 5.0, 39.62], [0.81, 10.76, 39.62], [-0.57, 5.62, 38.06], [-0.9, 13.53, 38.06], [-1.37, 3.92, 38.06], [-1.7, 11.83, 38.06], [-3.08, 6.7, 36.5], [-2.41, 3.82, 36.49], [-3.88, 5.0, 36.49], [0.81, 10.76, 36.5], [-0.57, 5.62, 34.93], [-0.9, 13.53, 34.93], [-1.37, 3.92, 34.93], [-1.7, 11.83, 34.93], [-3.08, 6.7, 33.36], [-2.41, 3.82, 33.36], [-3.88, 5.0, 33.36], [0.81, 10.76, 33.36], [-0.57, 5.61, 31.82], [-0.91, 13.53, 31.78], [-1.37, 3.92, 31.8], [-1.71, 11.83, 31.78], [-3.1, 6.69, 30.18], [-2.45, 3.82, 30.28], [-3.91, 4.99, 30.18], [0.77, 10.76, 30.29], [-0.53, 5.57, 28.74], [-0.88, 13.52, 28.54], [-1.42, 3.91, 28.71], [-1.73, 11.83, 28.56], [-2.79, 6.52, 27.0], [-2.58, 3.59, 27.3], [-3.78, 4.92, 26.99], [0.69, 10.6, 27.23], [-5.48, 7.65, 44.13], [1.93, 7.04, 44.13], [-2.36, 14.75, 44.31], [1.33, 5.37, 44.31], [-0.05, 0.23, 42.79], [-3.42, 14.63, 42.79], [3.16, 7.16, 42.75], [-4.21, 12.93, 42.75], [-5.58, 7.78, 41.17], [2.1, 7.06, 41.17], [-2.38, 14.71, 41.19], [1.32, 5.36, 41.19], [-0.06, 0.23, 39.62], [-3.42, 14.61, 39.62], [3.16, 7.16, 39.62], [-4.22, 12.92, 39.62], [-5.59, 7.78, 38.06], [2.11, 7.06, 38.06], [-2.37, 14.71, 38.06], [1.31, 5.36, 38.06], [-0.06, 0.23, 36.5], [-3.42, 14.61, 36.49], [3.16, 7.16, 36.49], [-4.22, 12.91, 36.5], [-5.59, 7.78, 34.93], [2.11, 7.06, 34.93], [-2.37, 14.71, 34.93], [1.31, 5.36, 34.93], [-0.06, 0.23, 33.36], [-3.42, 14.61, 33.36], [3.16, 7.16, 33.36], [-4.22, 12.91, 33.36], [-5.58, 7.78, 31.79], [2.11, 7.05, 31.82], [-2.36, 14.71, 31.79], [1.31, 5.36, 31.81], [-0.03, 0.25, 30.31], [-3.37, 14.62, 30.2], [3.21, 7.18, 30.3], [-4.18, 12.91, 30.19], [-5.55, 7.81, 28.55], [2.14, 7.07, 28.77], [-2.32, 14.72, 28.59], [1.35, 5.4, 28.76], [0.03, 0.1, 27.52], [-3.42, 14.66, 27.08], [3.22, 7.2, 27.28], [-4.23, 12.95, 27.0], [-3.47, 11.96, 44.13], [-0.08, 2.73, 44.13], [-4.37, 10.44, 44.31], [-0.68, 1.06, 44.31], [1.96, 4.54, 42.79], [-5.43, 10.31, 42.79], [1.15, 2.85, 42.75], [-6.22, 8.61, 42.75], [-3.57, 12.09, 41.17], [0.1, 2.75, 41.17], [-4.38, 10.4, 41.19], [-0.69, 1.04, 41.19], [1.95, 4.54, 39.62], [-5.43, 10.3, 39.62], [1.15, 2.84, 39.62], [-6.23, 8.6, 39.62], [-3.58, 12.09, 38.06], [0.1, 2.75, 38.06], [-4.38, 10.39, 38.06], [-0.7, 1.05, 38.06], [1.94, 4.54, 36.5], [-5.43, 10.29, 36.49], [1.15, 2.84, 36.49], [-6.23, 8.6, 36.5], [-3.58, 12.09, 34.93], [0.1, 2.75, 34.93], [-4.38, 10.39, 34.93], [-0.7, 1.05, 34.93], [1.94, 4.54, 33.36], [-5.43, 10.29, 33.36], [1.15, 2.84, 33.36], [-6.23, 8.6, 33.36], [-3.57, 12.1, 31.78], [0.11, 2.76, 31.8], [-4.39, 10.4, 31.77], [-0.7, 1.07, 31.83], [1.99, 4.53, 30.26], [-5.42, 10.3, 30.19], [1.16, 2.85, 30.22], [-6.19, 8.59, 30.2], [-3.59, 12.11, 28.56], [0.08, 2.83, 28.66], [-4.43, 10.43, 28.54], [-0.72, 1.13, 28.78], [2.0, 4.78, 27.15], [-5.73, 10.52, 27.11], [0.98, 3.19, 27.04], [-6.27, 8.79, 27.12]], "largest_force_eV_per_A": 0.042}, "run_times": ["structure search with the learned potential PET-MAD and D3 (276 atoms): 640 s on 16 vCPUs (Intel Xeon).", "r²SCAN+rVV10 potentials and edges of a bulk crystal in our DFT code, 2 runs (4 atoms): 4 to 7 s each on 16 vCPUs (AMD EPYC).", "HSE06 band edges of a bulk crystal in our DFT code (4 atoms): 57 s on 16 vCPUs (AMD EPYC).", "HSE06 band edges of a bulk crystal in our DFT code (4 atoms): 8 s on 16 vCPUs (Intel Xeon).", "r²SCAN+rVV10 relaxation of a slab in our DFT code, 3 runs (84 to 276 atoms): 63 to 547 s each on 16 vCPUs (AMD EPYC).", "r²SCAN+rVV10 single point of a slab in our DFT code, 3 runs (84 to 276 atoms): 56 to 306 s each on 16 vCPUs (AMD EPYC)."]}